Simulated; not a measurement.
{"what": "One Ar atom of 25 eV hits bare TiN(100), after 5.6 exchanges per nm² of N for O, along the normal, as an ion from a plasma would", "aimed_at": "point 1 of an evenly scattered sequence", "series": "Other records change one of the energy, the projectile, the angle, the aim and the surface.", "method": "Born–Oppenheimer dynamics on r²SCAN forces from plane-wave PAW DFT in VASP, at a cutoff of 400 eV, with the PAW files Ti_sv_GW, N_GW_new, O_GW_new and Ar_GW, the Γ point, Gaussian smearing of 0.2 eV and no dipole correction. Our script moved the atoms by velocity Verlet, with a varying time step. The slab was relaxed in r²SCAN, to forces of 0.03 eV/Å, and starts at rest, with no thermal or zero-point motion. The Ar arrives as a neutral atom with 25 eV far from the surface, and stands for an ion that has been neutralised on its way in. The atoms at the slab's back are on weak springs, with friction and a mass of at least 16 daltons, so that they take up the shock as a deep solid would. Atoms over 5.3 Å to the side of the first contact have a weaker friction, which takes up what would have spread sideways, unless the projectile has touched them or they're off their sites. Spin-polarised states are tried as atoms come loose, but only for H and for those with two or more unpaired electrons when free, and not always for fast ones, which can be taken out from 1 Å beyond a bond's length. If a trial's state is lower, and the atom or group that gains the moment is loose, that gets the difference back as motion, having been pulled back by too high a state. Otherwise the difference is lost. Whatever comes clear of the slab is taken out of the cell, and its energy is corrected for the rest of its way by calculating it and the slab apart. The run ends 60 fs after the last atom had 1 eV or was on its way out, or at a limit of time or steps. It goes on for up to 510 fs after the hardest collision while a halogen, or a projectile heavier than He, is driven in and most of the energy is potential, since it may then rebound. If a bond has changed, an atom other than H is over 2 Å from its place, or the slab has gained or lost an atom, it's then relaxed with its back held, which is a sudden quench.", "surface": "The slab was cut from the bulk crystal, with 4 atomic layers. The lowest 2 are held at the bulk's places. The modified layer is the lowest of 8,952 structures that a search on learned potentials tried, of which r²SCAN+rVV10 in our DFT code relaxed and ranked the best. It needn't be the form that a plasma leaves. For this impact it was repeated sideways, to 2.5 times the area and thickened by 2.1 Å of its crystal. The cell is Ti₁₀₀N₉₀O₁₀, over 178 Å², and 8.6 Å thick. Here only 40 atoms count as its back, and the rest are free.", "known_errors": "This is one trajectory, and no yield or mean. The first collision changes smoothly with the aim and the energy, but what leaves and what damage stays can change wholly with a shift of a few tenths of an Å, as a real surface's vibrations would bring. The surface is undamaged, where one under a plasma is soon disordered. The electrons stay in their ground state, so an ion's neutralisation energy and any heating of the electrons are left out. Along the part of its path that lies no more than 1 Å outside the slab, Lindhard and Scharff's formula puts the projectile's loss to them at 0.5 eV (2% of its energy), which is only a rough guide for so slow an atom. The usual cells' sizes and frictions were tested with the learned potential NEP89 and a ZBL repulsion, on 780 impacts of Ar at 25 to 75 eV on 13 surfaces, against cells of about 800 to 1,500 atoms, which for the amorphous ones were wider but no deeper. The projectile's fate was the same in 97%, and the energy that it kept differed by a mean 0.4% of the impact's. Where either cell lost an atom off its top, both lost as many in about 70%. The counts of broken bonds differed by 28% of their mean. This sort of impact hasn't been checked against measurements.", "depths": "Depths count down from the host's top, which is the highest atom of its own elements in the slab at rest, outside any loose molecule, and are negative above that. Bonds are judged by distance.", "first_atoms_near_the_line_of_flight_in_r²SCAN": [{"atom": "O", "depth_Å": 0.03, "off_the_line_by_Å": 1.02, "bonded_to": "5 Ti", "its_shortest_bond_Å": 2.2, "Bader_charge_e": -1.46}, {"atom": "Ti", "depth_Å": 0.24, "off_the_line_by_Å": 1.35, "bonded_to": "3 N and 2 O", "its_shortest_bond_Å": 1.99, "Bader_charge_e": 1.73}, {"atom": "Ti", "depth_Å": 2.26, "off_the_line_by_Å": 1.02, "bonded_to": "5 N and 1 O", "its_shortest_bond_Å": 2.07, "Bader_charge_e": 1.76}, {"atom": "N", "depth_Å": 2.23, "off_the_line_by_Å": 1.25, "bonded_to": "6 Ti", "its_shortest_bond_Å": 1.99, "Bader_charge_e": -1.84}], "the_trajectory_in_r²SCAN": {"fs": 258, "steps": 111, "the_projectile's_greatest_depth_Å": -0.29, "its_closest_approaches_Å": {"N": 2.93, "O": 1.76, "Ti": 1.75}, "what_came_clear": [{"what": "Ar", "through": "the top", "clear_after_fs": 199, "kinetic_energy_far_away_eV": 4.11, "degrees_from_the_normal": 14, "turned_by_degrees": 166, "cost_of_the_rest_of_its_way_when_taken_out_eV": 0.02}], "greatest_kinetic_energy_of_one_of_the_slab's_atoms_eV": {"Ti": {"in_the_trajectory": 4.93, "from_a_head-on_collision_of_two_free_atoms": 24.8}, "N": {"in_the_trajectory": 0.77, "from_a_head-on_collision_of_two_free_atoms": 19.22}, "O": {"in_the_trajectory": 5.08, "from_a_head-on_collision_of_two_free_atoms": 20.42}}, "where_the_energy_is_at_the_end_eV": {"the_motion_of_all_that_left": 4.11, "the_motion_of_all_that_stayed": 5.5, "potential_energy": 9.04, "taken_up_by_friction": 6.37, "lost_by_the_total's_error": -0.01}, "some_steps": {"columns": ["fs", "the projectile's depth, Å", "its kinetic energy, eV", "its nearest atom, Å", "the slab's kinetic energy, eV", "the potential energy, eV"], "rows": [[1.2, -3.82, 25.03, "O 3.99", 0.0, -0.03], [7.1, -3.17, 25.02, "O 3.36", 0.0, -0.05], [13.0, -2.52, 24.85, "O 2.75", 0.0, 0.12], [18.9, -1.88, 23.38, "O 2.19", 0.05, 1.53], [26.3, -1.16, 15.12, "O 1.78", 1.77, 8.1], [31.9, -0.76, 6.65, "Ti 1.75", 6.2, 12.15], [38.5, -0.5, 2.54, "Ti 1.91", 10.03, 12.4], [75.9, -0.37, 0.47, "Ti 2.59", 7.74, 16.68], [126.4, -1.5, 2.91, "Ti 2.67", 8.99, 11.59], [157.3, -2.74, 3.96, "Ti 3.22", 9.6, 8.68], [171.3, -3.35, 4.1, "O 3.58", 6.63, 10.9], [199.4, -4.56, 4.13, "O 4.48", 6.15, 10.49], [241.5, null, null, null, 7.11, 7.92]]}}, "the_hardest_collision": {"about": "The step with the greatest force on the projectile, before anything had left. Its potential energy counts from the slab at rest and the projectile far away, and is a single point in each method on r²SCAN's structures. ", "fs": 31.9, "depth_Å": -0.76, "nearest_atom": "Ti", "distance_Å": 1.75, "r²SCAN_force_eV_per_Å": 24.8, "the_projectile's_kinetic_energy_eV": 6.65, "potential_energy_eV": {"r²SCAN": 12.14, "r²SCAN+rVV10": 11.9, "PBEsol": 11.28, "RPBE": 13.0}, "the_methods'_spread": "1.72 eV, which is 7% of the impact's energy"}, "afterwards": {"about": "The slab was relaxed in r²SCAN to forces of 0.06 eV/Å, which can leave a few tenths of an eV of strain. The lasting energy is that of this slab, and of each atom or group that was taken out, relaxed and at rest, over the untouched slab's and the free projectile's. The other methods' are single points on r²SCAN's structures. One k-point couples the damage to its periodic images, so each method's value includes +0.19 eV, by which a shifted 2×2 mesh changes r²SCAN's on the same structures.", "lasting_energy_eV (negative is downhill)": {"r²SCAN": 1.8, "r²SCAN+rVV10": 1.89, "PBEsol": 2.02, "RPBE": 1.42}, "methods_on_its_sign": "they agree", "starting_places_with_no_like_atom_within_1_Å": "1 O", "the_furthest_moves_of_over_1_Å": ["O from 0.93 0.41 -0.03 to 3.05 2.52 -0.09", "O from 3.05 2.53 -0.03 to 3.11 4.55 2.03"]}, "starting_structure": {"about": "36 atoms at and beneath the first contact, relaxed in r²SCAN. All places are in Cartesian Å, with x and y from the aim, and z from the host's top. The line of flight crosses x = y = 0 at z = 1.99.", "cell": [[-4.224, -12.673, 0.0], [12.673, -4.224, 0.0], [0.0, 0.0, 22.6]], "atoms": ["N -1.18 2.53 0.00", "N -3.29 0.42 0.00", "N 3.05 -1.70 0.00", "N 0.93 -3.81 0.00", "N 0.93 4.64 0.00", "O 0.93 0.41 -0.03", "O -1.18 -1.70 -0.03", "O 3.05 2.53 -0.03", "O -3.29 -3.81 -0.03", "Ti -1.25 0.49 -0.24", "Ti 1.01 -1.77 -0.24", "Ti 0.86 2.60 -0.24", "Ti 3.12 0.34 -0.24", "Ti -3.37 -1.62 -0.24", "Ti -1.10 -3.88 -0.24", "Ti -3.22 2.45 -0.24", "Ti -1.10 4.57 -0.24", "Ti 2.97 -3.73 -0.24", "Ti -1.18 2.53 -2.22", "Ti -3.29 0.42 -2.22", "Ti 3.05 -1.70 -2.22", "Ti 0.93 -3.81 -2.22", "N -1.18 0.41 -2.23", "N 0.93 -1.69 -2.23", "N 0.94 2.52 -2.23", "N 3.04 0.42 -2.23", "N -3.29 -1.70 -2.23", "N -1.18 -3.80 -2.23", "N -3.29 2.53 -2.23", "Ti 0.93 0.42 -2.26", "Ti -1.18 -1.70 -2.26", "Ti 3.05 2.53 -2.26", "Ti -1.18 0.41 -4.32", "Ti 0.93 -1.70 -4.32", "N 0.93 0.41 -4.33", "N -1.18 -1.70 -4.33"]}, "run_times": ["r²SCAN relaxation in VASP (200 atoms): 13,924 s on 32 vCPUs (AMD EPYC).", "single points of a free atom or molecule in VASP, in several spin states (r²SCAN) (1 atoms): 32 s on 16 vCPUs (AMD EPYC).", "a leg of a r²SCAN trajectory in VASP, 4 runs (201 atoms): 8,933 to 12,645 s each on 32 vCPUs (AMD EPYC).", "r²SCAN relaxation in VASP, after an impact (200 atoms): 6,195 s on 32 vCPUs (AMD EPYC).", "single points in VASP (r²SCAN, r²SCAN+rVV10, PBEsol, RPBE), 3 runs (200 to 201 atoms): 1,505 to 2,469 s each on 32 vCPUs (AMD EPYC, Intel Xeon).", "single points of a free atom or molecule in VASP, in several spin states (r²SCAN, r²SCAN+rVV10, PBEsol, RPBE) (1 atoms): 54 s on 16 vCPUs (AMD EPYC).", "single point in VASP (r²SCAN), 2 runs (200 atoms): 4,185 to 4,962 s each on 32 vCPUs (AMD EPYC).", "r²SCAN single point in VASP, with Bader's charges by critic2 (200 atoms): 1,694 s on 32 vCPUs (Intel Xeon)."]}